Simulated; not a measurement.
{"material": "P4/nmm WO₃(001) on I4₁/amd TiO₂(112)", "family": "junctions of semiconductors and insulators", "design": {"substrate": "TiO2 I4_1/amd", "film": "WO3", "fit": 1}, "method": "One abrupt interface between two stoichiometric slabs in vacuum, at 0 K, with the film strained to the substrate. Each crystal was relaxed beforehand in r²SCAN+rVV10 in VASP. The learned potential PET-MAD ranked its faces and endings, and with D3 chose the arrangement, and but for a ferromagnet set the film's thinning and inner displacements and each slab's far face, which DFT holds as they are. r²SCAN+rVV10 in our DFT code (PAW, 480 eV, dipole correction) relaxed up to 6 Å on each side of the interface, and the same atoms of each slab alone, for up to three pairs of endings. The values are those of the pair with the highest work of separation less what its two cuts cost in the potential. Band edges are those of the unstrained bulk crystals in HSE06, plus any spin–orbit shift from r²SCAN in VASP, lined up by the atoms' potentials in each slab's middle, and followed to the interface along any field there.", "check_against_measurements": {"summary": "The valence offsets were compared with published measurements on 103 pairs, whatever face was measured, and the conduction offsets on 40, many of them derived from measured gaps. They were 0.91 and 0.93 eV off (root mean square). Half of the valence offsets were within 0.38 eV, but 19 missed by over 1 eV, and the worst by 3.9 eV. Sorted afterwards, those with a face that is said to be made neutral by a partly filled plane, or with a warning of a field, did no better than predicting no change, and those with a gap of over 6 eV were about 1.2 eV off. The work and the dipole are unchecked. About a fifth of the library was added after this comparison: most of its magnets, ordered alloys and semimetals, every crystal of over 24 atoms, and those with Pr, Nd or a noble gas.", "properties": {"valence offset": {"bar": "missed, with a mean error in a change of 0.92 eV, against a bar of 0.35 and 1.76 for predicting no change", "least_change_taken_as_resolved": "0.95 eV"}, "conduction offset": {"bar": "missed, with a mean error in a change of 0.70 eV, against a bar of 0.35 and 1.42 for predicting no change", "least_change_taken_as_resolved": "0.95 eV"}}}, "known_limit": "An outer plane is only partly filled on WO₃(001) (which keeps O of a plane of O₂). Such a face's bare levels may be far from a real surface's, and so may the line-up where the crystals hardly bond. The comparison with measurements didn't count these among its partly filled polar planes. Our DFT code often warns that a k-mesh, which is shifted off Γ, lacks the crystal's symmetry. For 107 bulk crystals with that warning, the HSE06 gaps were within 0.1 eV of VASP's. Its effect on the slabs is untested.", "warnings": ["Nothing tests whether the two crystals would react, or whether this interface could be grown. Other faces, endings or oxygen contents can give very different values."], "caution": "Some of these results are doubtful; see the notes after them.", "substrate": {"formula": "TiO2", "space_group": "I4_1/amd", "lattice_lengths_A": [3.785, 3.785, 9.516], "face": "(112)", "cells_in_the_ending": 1, "outer_planes_before_relaxing": "O₂, Ti₂ at 1.0 Å, O₂ at 1.9 Å, O₂ at 2.3 Å", "hse06_gap_eV": 3.59, "spin_orbit_coupling_included": false, "bare_ionisation_energy_eV": 8.77, "bare_electron_affinity_eV": 5.17}, "film": {"formula": "WO3", "space_group": "P4/nmm", "lattice_lengths_A": [5.302, 5.302, 3.92], "face": "(001)", "cells_in_the_ending": 1, "outer_planes_before_relaxing": "O, WO₄ at 2.0 Å, W at 2.3 Å", "hse06_gap_eV": 1.66, "spin_orbit_coupling_included": true, "bare_ionisation_energy_eV": 8.43, "bare_electron_affinity_eV": 6.77}, "fit": "1 cell of WO₃(001) on 1 of TiO₂(112), with [010] along [1-10], in 29.2 Å² and 96 atoms; the film is strained by +3.0% and +1.0% in the plane and −3.3% along its normal", "values": {"valence_offset_eV": 0.03, "conduction_offset_eV": -1.89, "work_of_separation_J_per_m2": 1.3, "shortest_distance_across_A": 1.95, "interface_dipole_eV": -0.3, "alignment": "between types I and II, as the two valence edges are nearly level"}, "standard_errors": {}, "definitions": {"valence_offset_eV": "The film's valence edge less the substrate's.", "conduction_offset_eV": "The film's conduction edge less the substrate's.", "work_of_separation_J_per_m2": "The energy to part the interface into two relaxed slabs, with the film still strained.", "shortest_distance_across_A": "The shortest distance between an atom of the substrate and one of the film.", "interface_dipole_eV": "How far joining raises the film's levels against the substrate's, from where a common vacuum level puts them."}, "search": ["the learned potential PET-MAD, with D3's dispersion, relaxed 32 placings, and has a work of separation of 1.21 J/m² for this one", "TiO₂ ends, before relaxing and in one cell of its face, in O₂, Ti₂ at 1.0 Å, O₂ at 1.9 Å, O₂ at 2.3 Å", "WO₃ ends, before relaxing and in one cell of its face, in O, WO₄ at 2.0 Å, W at 2.3 Å"], "other_endings": [], "bonding": "shortest distance across 1.95 Å (O–Ti, the film's atom first); contacts within 1.17 times their covalent radii and 0.7 Å of both atoms' shortest: O–Ti 3.4 per nm² at 1.95 Å, W–O 3.4 per nm² at 2.08 Å", "structure": {"cell_A": [[5.353, 0.0, 0.0], [0.0, 5.459, 0.0], [0.0, 0.0, 56.0]], "symbols": "O O Ti Ti O O O O Ti Ti O O O O Ti Ti O O O O Ti Ti O O O O Ti Ti O O O O Ti Ti O O O O Ti Ti O O O O Ti Ti O O O W O O O O W O O W O O O O W O O W O O O O W O O W O O O O W O O W O O O O W O O W O O O O W O", "substrate_atoms": 48, "positions_from_the_learned_potential_A": [[4.09, 4.95, 7.33], [5.28, 2.22, 7.33], [4.23, 1.0, 8.32], [5.14, 3.73, 8.32], [0.07, 0.15, 9.31], [3.95, 2.88, 9.31], [1.33, 3.52, 9.57], [2.68, 0.79, 9.57], [1.42, 5.18, 10.59], [2.59, 2.45, 10.6], [2.69, 4.19, 11.56], [1.33, 1.46, 11.56], [3.99, 2.12, 11.95], [0.02, 4.85, 11.95], [4.01, 3.83, 12.91], [5.35, 1.1, 12.91], [5.35, 2.83, 13.88], [4.01, 0.1, 13.88], [1.34, 0.79, 14.27], [2.68, 3.52, 14.27], [1.34, 2.52, 15.24], [2.68, 5.25, 15.24], [2.68, 1.52, 16.21], [1.34, 4.25, 16.21], [4.01, 4.94, 16.6], [5.35, 2.21, 16.6], [4.01, 1.21, 17.57], [5.35, 3.94, 17.57], [5.35, 0.21, 18.55], [4.01, 2.94, 18.55], [1.34, 3.62, 18.93], [2.68, 0.9, 18.93], [1.34, 5.35, 19.91], [2.68, 2.62, 19.91], [2.72, 4.35, 20.82], [1.32, 1.63, 20.86], [3.99, 2.25, 21.28], [0.0, 5.03, 21.25], [4.06, 3.98, 22.26], [5.35, 1.32, 22.22], [5.33, 2.99, 23.23], [4.18, 0.21, 23.33], [1.37, 0.97, 23.52], [2.56, 3.78, 23.41], [1.54, 2.73, 24.64], [2.66, 0.1, 24.42], [2.81, 1.69, 25.33], [2.02, 4.38, 25.77], [2.59, 4.61, 48.67], [2.38, 4.61, 47.0], [1.15, 0.56, 46.86], [1.15, 3.21, 46.85], [3.89, 3.21, 46.74], [3.9, 0.55, 46.75], [5.09, 1.88, 46.44], [2.48, 4.62, 44.77], [5.23, 1.88, 44.71], [2.28, 4.63, 42.99], [1.15, 0.55, 42.83], [1.1, 3.27, 42.85], [3.78, 3.24, 42.83], [3.81, 0.5, 42.83], [4.96, 1.89, 42.68], [2.47, 4.62, 40.98], [5.17, 1.89, 40.9], [2.28, 4.63, 39.2], [1.15, 0.55, 39.04], [1.1, 3.27, 39.05], [3.78, 3.24, 39.04], [3.81, 0.5, 39.04], [4.96, 1.89, 38.89], [2.47, 4.62, 37.19], [5.17, 1.89, 37.11], [2.28, 4.63, 35.4], [1.15, 0.55, 35.25], [1.1, 3.27, 35.26], [3.78, 3.24, 35.25], [3.81, 0.5, 35.25], [4.96, 1.89, 35.1], [2.47, 4.62, 33.4], [5.17, 1.89, 33.32], [2.28, 4.63, 31.61], [1.15, 0.55, 31.46], [1.1, 3.27, 31.47], [3.78, 3.24, 31.46], [3.81, 0.5, 31.46], [4.94, 1.89, 31.32], [2.6, 4.69, 29.6], [5.06, 1.82, 29.51], [2.18, 4.64, 27.86], [1.24, 0.69, 27.74], [0.89, 3.46, 27.97], [3.59, 3.12, 27.64], [3.92, 0.38, 27.42], [4.87, 1.89, 27.55], [0.14, 2.21, 25.87]], "relaxed_positions_A": [[4.09, 4.95, 7.33], [5.28, 2.22, 7.33], [4.23, 1.0, 8.32], [5.14, 3.73, 8.32], [0.07, 0.15, 9.31], [3.95, 2.88, 9.31], [1.33, 3.52, 9.57], [2.68, 0.79, 9.57], [1.42, 5.18, 10.59], [2.59, 2.45, 10.6], [2.69, 4.19, 11.56], [1.33, 1.46, 11.56], [3.99, 2.12, 11.95], [0.02, 4.85, 11.95], [4.01, 3.83, 12.91], [5.35, 1.1, 12.91], [5.35, 2.83, 13.88], [4.01, 0.1, 13.88], [1.34, 0.79, 14.27], [2.68, 3.52, 14.27], [1.34, 2.52, 15.24], [2.68, 5.25, 15.24], [2.68, 1.52, 16.21], [1.34, 4.25, 16.21], [4.01, 4.94, 16.6], [5.35, 2.21, 16.6], [4.01, 1.21, 17.57], [5.35, 3.94, 17.57], [5.35, 0.21, 18.55], [4.01, 2.94, 18.55], [1.34, 3.62, 18.93], [2.68, 0.9, 18.93], [1.34, 5.35, 19.91], [2.68, 2.62, 19.91], [2.72, 4.35, 20.83], [1.32, 1.63, 20.88], [3.99, 2.26, 21.3], [0.0, 5.04, 21.27], [4.06, 4.0, 22.26], [5.35, 1.33, 22.22], [5.33, 2.99, 23.24], [4.18, 0.22, 23.34], [1.37, 0.97, 23.55], [2.57, 3.78, 23.44], [1.54, 2.74, 24.64], [2.67, 0.11, 24.44], [2.82, 1.7, 25.36], [2.02, 4.38, 25.79], [2.56, 4.61, 48.68], [2.34, 4.61, 47.0], [1.12, 0.56, 46.87], [1.11, 3.21, 46.86], [3.86, 3.21, 46.75], [3.86, 0.55, 46.76], [5.06, 1.88, 46.45], [2.44, 4.62, 44.78], [5.19, 1.88, 44.72], [2.25, 4.63, 42.99], [1.12, 0.55, 42.84], [1.07, 3.27, 42.85], [3.75, 3.24, 42.84], [3.78, 0.5, 42.84], [4.93, 1.9, 42.69], [2.44, 4.62, 40.99], [5.13, 1.89, 40.91], [2.25, 4.63, 39.2], [1.12, 0.55, 39.05], [1.07, 3.27, 39.06], [3.75, 3.24, 39.04], [3.78, 0.5, 39.05], [4.93, 1.9, 38.9], [2.44, 4.62, 37.2], [5.13, 1.89, 37.12], [2.25, 4.63, 35.41], [1.12, 0.55, 35.26], [1.07, 3.27, 35.27], [3.75, 3.24, 35.25], [3.78, 0.5, 35.26], [4.93, 1.9, 35.11], [2.44, 4.62, 33.41], [5.13, 1.89, 33.32], [2.25, 4.63, 31.62], [1.12, 0.55, 31.47], [1.07, 3.27, 31.48], [3.75, 3.24, 31.46], [3.78, 0.5, 31.47], [4.91, 1.88, 31.32], [2.57, 4.69, 29.62], [5.03, 1.83, 29.52], [2.16, 4.65, 27.86], [1.2, 0.69, 27.76], [0.87, 3.45, 27.98], [3.56, 3.12, 27.65], [3.89, 0.38, 27.43], [4.86, 1.89, 27.54], [0.12, 2.21, 25.87]], "largest_force_eV_per_A": 0.038}, "notes_on_the_results": {"warnings": ["The slab of WO₃ carries a field, by which its levels are put 0.26 eV lower at the interface than in its middle. The values are less sure for that."]}, "run_times": ["structure search with the learned potential PET-MAD and D3 (96 atoms): 179 s on 16 vCPUs (AMD EPYC).", "r²SCAN+rVV10 potentials and edges of a bulk crystal in our DFT code, 2 runs (6 to 8 atoms): 7 to 8 s each on 16 vCPUs (Intel Xeon).", "HSE06 band edges of a bulk crystal in our DFT code, 2 runs (6 to 8 atoms): 5 to 8 s each on 16 vCPUs (AMD EPYC).", "r²SCAN+rVV10 relaxation of a slab in our DFT code, 3 runs (48 to 96 atoms): 45 to 227 s each on 16 vCPUs (AMD EPYC, Intel Xeon).", "r²SCAN+rVV10 single point of a slab in our DFT code, 3 runs (48 to 96 atoms): 12 to 61 s each on 16 vCPUs (AMD EPYC)."]}